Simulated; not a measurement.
{"formula": "AgGaP2S6", "space_group": "Pbca", "property": "band gap", "method": {"name": "HSE06, without phonons or spin–orbit coupling, but for the values that name the coupling", "program": "dft", "known_error": "In our tests on 80 compounds of Cu or Ag, HSE06 missed the measured gap by 0.35 eV on average, and was usually too narrow."}, "values": {"band_gap_eV": 3.33, "gap_type": "direct", "valence_top_at": "Γ", "conduction_bottom_at": "Γ", "least_direct_gap_eV": 3.33, "band_gap_with_spin_orbit_eV": 3.32}, "structure": {"cell": {"a": 7.222, "b": 11.534, "c": 21.691}, "sites": [["Ag", "8c", 0.1818, 0.1197, 0.0202], ["Ga", "8c", 0.2294, 0.6398, 0.8423], ["P", "8c", 0.0388, 0.5947, 0.3428], ["P", "8c", 0.2357, 0.1241, 0.4142], ["S", "8c", 0.0215, 0.2429, 0.6918], ["S", "8c", 0.0479, 0.2287, 0.3704], ["S", "8c", 0.124, 0.5388, 0.9287], ["S", "8c", 0.1594, 0.6833, 0.4932], ["S", "8c", 0.1727, 0.0124, 0.1199], ["S", "8c", 0.1747, 0.4997, 0.2757]], "relaxed_in": "r²SCAN+rVV10", "starting_structure": "a guess, made by putting other elements into another crystal's structure, and relaxing or resizing it with learned potentials"}, "ground_state": {"method": "r²SCAN+rVV10", "program": "dft", "energy_above_hull_meV_per_atom": 0, "band_gap_eV": 2.6, "magnetic_order": "none"}, "notes_on_the_results": {"notes": ["The gap with spin–orbit coupling is HSE06's, less the 0.01 eV that the coupling takes from the gap in r²SCAN on this structure."]}, "run_times": {"this_property": ["HSE06 single point (80 atoms, 4 k-points): 79 s on 32 vCPUs (Intel Xeon).", "r²SCAN single point, 2 runs (80 atoms): 28 s (6 k-points) and 53 s (24 k-points) on 16 vCPUs (Intel Xeon).", "r²SCAN single point with band energies, 2 runs (80 atoms, 6 k-points): 43 s (bands at 5 k-points) and 2.2 min (bands at 42 k-points) on 16 vCPUs (Intel Xeon).", "r²SCAN+SOC single point with band energies (80 atoms, 6 k-points, with a search for the band edges over many further k-points): 3.9 min on 16 vCPUs (Intel Xeon).", "Together these used 2.9 vCPU-hours.", "Of these, the runs added for a study of the band edges with spin–orbit coupling (methods run: r²SCAN, r²SCAN+SOC) used 2.2 vCPU-hours.", "A calculation may also rest on runs that weren't added for it."]}}